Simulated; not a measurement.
{"property": "local vibrational modes of a defect", "host": "4H-SiC", "formula": "SiC", "defect": "Al on a site of Si paired with B on a site of C", "symbol": "Al_Si–B_C", "charge": "+4", "space_group_of_the_host": "P6_3mc", "series": ["Local modes of B on a site of C paired with another defect, in 4H-SiC", "Local modes of Al_Si–B_C in 4H-SiC, by charge", "Local modes of Al_Si–B_C(+4) across hosts"], "method": "Every value is calculated by DFT, and not measured, in the plane-wave PAW program VASP 6.6.1, and is in the meta-GGA r²SCAN unless it's under another method's name. The cell has 96 sites, on the lattice of r²SCAN in our DFT code, with one mean-value k-point, a cutoff of 500 eV and the PAW files Al, B_GW, C_GW_new and Si. Its charge has a uniform background, and its forces no correction for that. Each run began with a rough one in PBEsol, from neutral atoms, whose mismatch in charge can set off a BRMIX warning there. The form and spin that it starts from were the lowest at this charge in HSE06, in a search of many sites, shapes and spins in our DFT code, on an earlier build, in which this charge is stable for some Fermi levels. That leaves out states whose carrier spreads into the host's bands. Such a search misses a lower form in about 4% of cases. r²SCAN relaxed that start, and moved the light atom (B#1) by ±0.02 Å along three axes. The other force constants began as the perfect supercell's in r²SCAN, with guessed springs for new bonds. Those that a local mode needs were then calculated, by further moves along it, until at least 95% of it lay along calculated moves. That analysis is by our own code. To compare methods, the screened hybrid HSE06 and the GGAs PBEsol and RPBE were each set to relax the defect in that cell, and to move it there along the highest of those modes, up to three (only the highest of a degenerate set), allowing for a small change in their shape. All keep that one lattice. Each method's own would change its values. There is no dispersion term, spin–orbit coupling, temperature or zero-point expansion of the lattice.", "lab_check": "For modes of heavier atoms, r²SCAN passed a check against 45 measured lines in semiconductors, with none in an oxide. It found no mode for one. Its harmonic values of the rest were 2.0% off on average and 9% at worst, and its changes between defects in one host were 8% off, with the right sign in 269 of the 270 that were over 3%. HSE06 was about 2% off, and PBEsol and RPBE 3 to 4% too low. Over both H and heavier atoms, 45 isotope shifts were 4.6% off. Most of the measured lines were read in abstracts, reviews and tables, and no mode in a gap of the host's bands was among them.", "known_error": "In 95 defects in oxides, nitrides and other crystals with wide gaps, a cell of about twice this size changed local modes by 0.5% on average and 2.6% at most, but for one that relaxed otherwise. A 2×2×2 k-mesh changed those of about 120 defects by 0.2% on average and 3% at most. Harder PAW files at 950 eV changed 115 defects' modes by 0.5% on average and 7% at most. Moving every atom changed three defects' by at most 0.2%. A mode near a band's edge can count as local in one cell and not in another, and one can be missed if it's weakly localised, above all in a gap, or if it lies mostly on a displaced neighbour. Under 1,000 cm⁻¹ HSE06's values, which come from its forces, are now and then rough. ", "definitions": "A local mode here lies outside the perfect crystal's phonon bands (over 1% above their top, or in a gap and 2.5% clear of them), and has at least 30% of its kinetic energy on the light atoms and their neighbours. The defect's other atoms may have modes of their own, which are given apart, and only where they were calculated and lie over 2% above the bands. The point group is that of the atoms within about 3 Å of the defect, to 0.05 Å. Modes that it makes degenerate are given as one, at their mean, since the cell's shape and its k-points can split them, and can lower the point group too. Wavenumbers are harmonic unless they're called anharmonic, and are for each element's commonest isotope. Whether a mode shows in infrared absorption or Raman scattering isn't calculated. A light atom's force constants and own wavenumbers are with every other atom held, along its three principal axes, and aren't lines of a spectrum. Its quartiles are those of the wavenumbers among which its kinetic energy along that axis is shared once all atoms move. Inside the host's bands these are rough, since they rest mostly on the perfect crystal's force constants, and are no sharp lines. A small v is a vacancy.", "notes": ["In the search this charge was stable over less than 0.15 eV of Fermi levels in HSE06 and not stable in r²SCAN, so it may not occur in equilibrium."], "structure_in_r²SCAN": {"shape": "One B lies between the sites, with 4 C at 1.75 to 1.78 Å, 1 Al at 2.00 Å and 3 Si at 2.27 to 2.28 Å. One Al lies 0.74 Å from a 4-fold site of Si, with 1 B at 2.00 Å, 3 C at 2.14 to 2.15 Å and 3 Si at 2.72 to 2.74 Å. A 4-fold site of C is empty, 3.14 Å from the B and 1.15 Å from the Al. Those two atoms are 2.00 Å apart.", "point_group": "C3v", "atoms_Å": {"B#1": "0.000 0.000 0.000", "C#2": "-0.003 0.004 -1.753", "C#3": "-0.002 -1.646 0.627", "C#4": "1.431 0.831 0.626", "C#5": "-1.438 0.833 0.627", "Al#6": "-0.007 0.010 1.997", "Si#7": "-0.003 -1.863 -1.304", "Si#8": "1.617 0.938 -1.302", "Si#9": "-1.624 0.938 -1.300", "C#10": "3.071 0.017 3.122", "C#11": "-1.545 2.659 3.134", "C#12": "-1.520 -2.661 3.130", "C#13": "1.519 -2.660 3.131", "C#14": "-3.072 0.013 3.131"}, "largest_force_left_eV/Å": 0.009}, "electrons_in_r²SCAN": {"net_spin_μB": 0, "least_gap_within_one_spin_at_the_k_point_eV": 1.7, "energies_of_other_net_spins_above_it_unrelaxed_eV": {"2 μB": 1.74}}, "top_of_the_host's_phonon_bands_in_r²SCAN": "956 cm⁻¹, from the force constants of a perfect cell of 160 sites. Those lack the long-range field of the longest longitudinal optical waves, which may lie higher, or in a gap. Without that field a gap among the optical bands can also close, and a mode in it then isn't listed.", "local_modes": [{"r²SCAN_wavenumber_cm⁻¹": 678, "degeneracy": 2, "split_in_this_cell_into_cm⁻¹": [679, 677], "lies": "in the gap between the host's phonon bands, from 627 to 740 cm⁻¹", "motion": "It's mostly a motion of other atoms, with under a tenth of its kinetic energy on B#1.", "shares_of_its_kinetic_energy": {"C#5": 0.17, "C#4": 0.13, "C#3": 0.12, "C#14": 0.07, "C#11": 0.06, "C#13": 0.05, "C#10": 0.04, "C#2": 0.04}, "by_method_cm⁻¹": {"r²SCAN": 679, "HSE06": 690, "PBEsol": 682, "RPBE": 686}, "methods'_range_as_%_of_their_mean": 1.6}, {"r²SCAN_wavenumber_cm⁻¹": 672, "degeneracy": 1, "lies": "in the gap between the host's phonon bands, from 627 to 740 cm⁻¹", "motion": "It's mostly a motion of other atoms, with under a tenth of its kinetic energy on B#1.", "shares_of_its_kinetic_energy": {"C#3": 0.19, "C#4": 0.17, "C#5": 0.15, "C#12": 0.08, "C#14": 0.04, "C#10": 0.04, "Si#7": 0.03, "Si#8": 0.03, "Si#9": 0.02}, "moves_for_a_longest_of_1": {"B#1": "0.03 -0.05 0.05", "C#2": "-0.11 0.08 0.24", "C#3": "-0.03 -0.32 -0.95", "C#4": "0.38 0.24 -0.83", "C#5": "-0.69 0.38 -0.43", "Al#6": "0.00 -0.01 0.12", "Si#7": "0.02 0.15 0.22", "Si#8": "-0.12 -0.11 0.20", "Si#9": "0.15 -0.10 0.13", "C#10": "-0.38 0.13 -0.14", "C#11": "0.02 0.19 0.11", "C#12": "0.48 0.40 -0.19", "C#13": "-0.22 0.17 -0.08", "C#14": "0.44 0.08 -0.18"}, "changes_of_bonds_with_those_moves": {"B#1–C#2": -0.19, "B#1–C#3": -0.1, "B#1–C#4": 0.1, "B#1–C#5": 0.61, "B#1–Si#7": -0.26, "B#1–Si#8": -0.22, "B#1–Si#9": -0.15}, "by_method_cm⁻¹": {"r²SCAN": 672, "HSE06": 679, "PBEsol": 664, "RPBE": 666}, "methods'_range_as_%_of_their_mean": 2.2}], "light_atoms_in_r²SCAN": [{"atom": "B#1", "neighbours_Å": {"C#2": 1.753, "C#3": 1.761, "C#4": 1.769, "C#5": 1.776, "Al#6": 1.997, "Si#7": 2.274, "Si#8": 2.278, "Si#9": 2.283}, "principal_axes": [{"axis": "0.00 0.00 1.00", "force_constant_eV/Å²": 22.5, "own_wavenumber_cm⁻¹": 746, "quartiles_cm⁻¹": [720, 820, 820]}, {"axis": "0.28 0.96 0.00", "force_constant_eV/Å²": 11.7, "own_wavenumber_cm⁻¹": 537, "quartiles_cm⁻¹": [400, 550, 590]}, {"axis": "0.96 -0.28 0.00", "force_constant_eV/Å²": 11.1, "own_wavenumber_cm⁻¹": 524, "quartiles_cm⁻¹": [370, 550, 580]}]}], "bonds_by_method_Å": {"mean from B#1 to C#2, C#3, C#4 and C#5": {"r²SCAN": 1.765, "HSE06": 1.759, "PBEsol": 1.756, "RPBE": 1.76}}, "host_crystal": {"primitive_cell_Å": ["3.0779 0.0000 0.0000", "-1.5390 2.6655 0.0000", "0.0000 0.0000 10.0772"], "supercell_matrices": {"96 sites": [[4, 2, 0], [-2, 2, 0], [1, 2, 1]]}}, "run_times": ["r²SCAN relaxation, force constants and local modes, in VASP, in the small cell (96 atoms): 8,375 s on 16 vCPUs (AMD EPYC).", "HSE06 relaxation and displacements, in VASP, in the small cell (96 atoms): 708 s on 32 vCPUs (AMD EPYC).", "PBEsol relaxation and displacements, in VASP, in the small cell (96 atoms): 282 s on 16 vCPUs (AMD EPYC).", "RPBE relaxation and displacements, in VASP, in the small cell (96 atoms): 344 s on 16 vCPUs (AMD EPYC).", "r²SCAN single point at another spin, in VASP, in the small cell (96 atoms): 162 s on 16 vCPUs (AMD EPYC)."]}